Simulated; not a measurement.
{"property": "segregation of a dopant, solute or vacancy to a planar fault", "host": "Mo", "host_structure": "bcc", "fault": "top of the slip by 1/2[1 -1 1] on (1 1 0)", "guest": "Li on a site of Mo", "series": ["Guests on sites of Mo at the top of the slip by 1/2[1 -1 1] on (1 1 0) in bcc Mo"], "definition": "A segregation energy is that of the cell with the guest at a site, less that with it at the reference, 10.1 Å from the fault's middle. A negative one means that the fault binds the guest. The crystal has slipped by 0.50 of the vector, where its energy is highest, so a negative one lowers the barrier to slip.", "method": "r²SCAN, with plane waves and PAW, in a fixed periodic cell of 120 sites, in which the faults lie 22 Å apart and the guest 8.9 Å from its images. The learned potential PET-MAD, which knows no charge, relaxed 15 starts, with the guest or its neighbours pushed off each site. r²SCAN relaxed every atom, from each ideal site, keeping each start's symmetry, with each atomic plane's centre held sideways. The plane waves faded out smoothly about a cutoff of 450 eV, with Gaussian smearing of 0.2 eV, and energies are taken to zero width. It was relaxed on 4×3×1 k-points, and its energy is on 7×6×2 (generalised). The DFT code's search for lower electronic states ran on each final structure, on the coarser mesh, and included magnetic ones. PBEsol and RPBE repeated the main sites as single points on r²SCAN's structures, at 300 and 300 eV. The structures were scaled by 0.993 for PBEsol and 1.008 for RPBE, which brings the pure host to that functional's own volume. There is no spin–orbit coupling, and no vibration or temperature. Neighbours are listed out to 3.33 Å, or to 1.22 times the nearest one's distance if that is more.", "known_errors": "These segregation energies haven't been checked against measurements. Wider or longer cells, or denser k-meshes, moved the energies of ten substitutional solutes in nonmagnetic elemental metals by 0.005 eV (5%) on average, and at most by 0.02. Larger cells weren't tried in compounds. A search with three times the starts and no symmetry changed one of 13 cases drawn at random, none of them an interstitial, by over 0.01 eV. That was Ni in TiN, by 0.06, which can leave its site in several directions. A metal's expansion is an estimate, corrected by the finer mesh's stress and a guessed stiffness, and can differ by 0.05 Å from its relaxed structure's.", "segregation_energy_on_the_site_nearest_the_fault's_middle_eV": {"r2SCAN": -0.499, "PBEsol": -0.394, "RPBE": -0.397}, "agreement": "The methods agree on the sign. They span 0.105, or 24% of their mean size.", "sites": [{"height_ang": -1.21, "segregation_energy_eV": {"r2SCAN": -0.499, "PBEsol": -0.394, "RPBE": -0.397}, "r2SCAN": {"without_the_guest": {"neighbours_ang": "2 Mo at 2.723, 4 Mo at 2.729, 2 Mo at 2.787, 2 Mo at 3.145, 2 Mo at 3.151", "bader_charge_e": -0.01}, "neighbours_ang": "2 Mo at 2.695, 1 Mo at 2.734, 1 Mo at 2.739, 1 Mo at 2.762, 3 Mo at 2.768, 2 Mo at 3.066, 2 Mo at 3.109", "move_off_the_site_ang": 0.05, "bader_charge_e": 0.82, "segregation_on_the_coarser_mesh_eV": -0.507}}, {"height_ang": -3.44, "segregation_energy_eV": {"r2SCAN": 0.019, "PBEsol": 0.065, "RPBE": 0.05}, "r2SCAN": {"without_the_guest": {"neighbours_ang": "4 Mo at 2.723, 4 Mo at 2.729, 4 Mo at 3.146, 2 Mo at 3.151", "bader_charge_e": 0.0}, "neighbours_ang": "2 Mo at 2.729, 2 Mo at 2.745, 2 Mo at 2.753, 2 Mo at 2.760, 2 Mo at 3.084, 2 Mo at 3.093, 2 Mo at 3.125", "move_off_the_site_ang": 0.02, "bader_charge_e": 0.83, "segregation_on_the_coarser_mesh_eV": 0.004}}, {"height_ang": -5.66, "segregation_energy_eV": {"r2SCAN": 0.04}, "r2SCAN": {"without_the_guest": {"neighbours_ang": "2 Mo at 2.723, 6 Mo at 2.729, 2 Mo at 3.146, 4 Mo at 3.152", "bader_charge_e": 0.0}, "neighbours_ang": "4 Mo at 2.744, 4 Mo at 2.750, 4 Mo at 3.101, 2 Mo at 3.123", "move_off_the_site_ang": 0.01, "bader_charge_e": 0.83, "segregation_on_the_coarser_mesh_eV": 0.038}}, {"height_ang": -7.89, "segregation_energy_eV": {"r2SCAN": 0.012}, "r2SCAN": {"without_the_guest": {"neighbours_ang": "8 Mo at 2.729, 6 Mo at 3.151", "bader_charge_e": 0.0}, "neighbours_ang": "7 Mo at 2.747, 1 Mo at 2.752, 4 Mo at 3.105, 2 Mo at 3.120", "move_off_the_site_ang": 0.0, "bader_charge_e": 0.83, "segregation_on_the_coarser_mesh_eV": 0.002}}, {"height_ang": -10.11, "role": "the reference", "stands_at_eV": 0.0, "r2SCAN": {"without_the_guest": {"neighbours_ang": "8 Mo at 2.729, 6 Mo at 3.151", "bader_charge_e": 0.0}, "neighbours_ang": "6 Mo at 2.747, 2 Mo at 2.751, 4 Mo at 3.105, 2 Mo at 3.122", "move_off_the_site_ang": 0.0, "bader_charge_e": 0.83}}], "change_in_the_fault's_energy_for_each_percent_of_those_sites_mJ_per_m2": {"about": "It's an estimate for dilute guests spread at random, with no segregation. One part sums the energies on the 6 atomic planes of Mo nearest the fault, and is uncertain by about 1.6, from the reference alone. The other is from the fault's own stress, as each per cent changes the lattice by −0.059%, taken as alike along all axes.", "r2SCAN": -21.4, "its_parts": {"from_the_sites": -20.1, "from_the_lattice": -1.3}}, "relaxation_volume_at_the_reference_from_the_cell's_pressure_r2SCAN_ang3": -2.8, "clean_fault_r2SCAN": {"energy_mJ_per_m2": 1555, "expansion_along_the_normal_ang": 0.18, "volume_for_each_site_ang3": 15.77}, "perfect_crystal_r2SCAN": {"space_group": "Im-3m (229)", "unstrained_cell_to_which_the_indices_refer": {"a_ang": 3.151, "b_ang": 3.151, "c_ang": 3.151, "alpha": 90.0, "beta": 90.0, "gamma": 90.0}, "bulk_modulus_at_fixed_shape_and_sites_GPa": 272}, "structures_r2SCAN": {"about": "The atoms are those nearest the guest, in Å from it, with z along the fault's normal.", "cell_ang": [[7.277, -5.145, 0.0], [1.819, 10.291, 0.0], [0.455, -1.286, 22.457]], "at_a_height_of_-1.21_ang": ["Li 0.000 0.000 0.000", "Mo 0.911 1.299 -2.178", "Mo -0.918 -1.298 -2.178", "Mo 2.732 -0.002 0.090", "Mo -2.737 0.001 0.094", "Mo 1.361 -0.016 2.403", "Mo -1.367 0.022 2.405", "Mo -0.934 2.606 0.041", "Mo 0.928 -2.607 0.039", "Mo 1.787 -1.262 -2.147", "Mo -1.790 1.263 -2.145", "Mo 1.783 2.544 0.039", "Mo -1.791 -2.542 0.040", "Mo -0.475 -2.589 2.476", "Mo 0.469 2.592 2.476", "Mo 2.266 -2.539 2.451", "Mo -2.272 2.540 2.454", "Mo -0.003 0.001 -4.397", "Mo 3.638 1.283 -2.166", "Mo 0.006 -3.863 -2.167", "Mo -3.644 -1.281 -2.167", "Mo -0.012 3.864 -2.168", "Mo 3.637 -2.569 0.017", "Mo 3.185 2.568 2.461", "Mo -3.187 -2.572 2.464", "Mo 4.098 0.009 2.491", "Mo -0.457 1.279 4.672", "Mo 0.452 -1.280 4.673"], "at_the_reference": ["Li 0.000 0.000 0.000", "Mo 0.916 1.296 -2.239", "Mo 0.916 1.296 2.242", "Mo 2.747 -0.006 0.002", "Mo -0.923 2.588 0.005", "Mo 0.919 -2.590 0.003", "Mo -0.921 -1.300 -2.239", "Mo -0.919 -1.298 2.244", "Mo -2.752 0.003 0.004", "Mo -1.793 1.267 -2.192", "Mo 1.792 -1.270 -2.192", "Mo -1.793 1.267 2.199", "Mo 1.790 -1.270 2.199", "Mo 1.801 2.548 0.003", "Mo -1.803 -2.551 0.003", "Mo -0.001 -0.001 -4.448", "Mo -0.006 3.861 -2.217", "Mo 3.641 1.282 -2.219", "Mo 3.641 1.281 2.225", "Mo -3.644 -1.284 -2.218", "Mo 0.004 -3.863 -2.218", "Mo -0.007 3.861 2.224", "Mo 3.637 -2.574 0.004", "Mo -0.002 -0.001 4.457", "Mo 0.004 -3.863 2.224", "Mo -3.644 -1.284 2.224"]}, "run_times": ["r²SCAN relaxation of the perfect crystal, in the DFT code (1 atoms): 13 s on 8 vCPUs (AMD EPYC).", "r²SCAN single points of the perfect crystal, in the DFT code (10 atoms): 82 s on 8 vCPUs (AMD EPYC).", "r²SCAN relaxations and single points along a slip, in the DFT code (10 atoms): 1,217 s on 16 vCPUs (AMD EPYC).", "a search of a guest's sites and forms on the learned potential PET-MAD (120 atoms): 66 s on 16 vCPUs (AMD EPYC).", "r²SCAN runs of the wide cell without a guest, in the DFT code, 2 runs (120 atoms): 302 to 1,211 s each on 16 vCPUs (AMD EPYC).", "r²SCAN relaxation and single point of a guest at one site, in the DFT code, 5 runs (120 atoms): 1,773 to 2,131 s each on 16 vCPUs (AMD EPYC).", "PBEsol search for the perfect crystal's volume, in the DFT code (1 atoms): 5 s on 8 vCPUs (AMD EPYC).", "PBEsol single points on r²SCAN's structures, in the DFT code, 3 runs (120 atoms): 683 to 867 s each on 16 vCPUs (AMD EPYC).", "RPBE search for the perfect crystal's volume, in the DFT code (1 atoms): 6 s on 8 vCPUs (AMD EPYC).", "RPBE single points on r²SCAN's structures, in the DFT code, 3 runs (120 atoms): 540 to 813 s each on 16 vCPUs (AMD EPYC)."]}